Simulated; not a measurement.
{"series": "Adsorption of iPrOH on monoclinic ZrO₂(-111)", "what_changes": "how the surface is ended", "about": "These values are gathered from the members' own records, and the series may have further members that aren't given here. A pair of members is compared in the methods that have both. The methods disagree on it if two put it in opposite orders, each by more than any stated margin, and it's otherwise too close to tell if one is within that margin. Signs are counted likewise. A percentage is null where the mean size is within the margin. Agreement between methods doesn't show that they're right.", "quantities": [{"quantity": "adsorption energy, in eV", "methods_and_checks": ["Plane-wave PAW DFT, with one adsorbate in a periodic slab's cell. A learned potential proposed the poses, r²SCAN+rVV10 relaxed the best, and the other functionals took its lowest structure, which they relaxed again on metals and left as it was elsewhere, so another form may be lower in them. Each value is for the lowest structure found in which the adsorbate stays whole, counted from the clean slab and the free adsorbate, and is negative for binding. A member that reacted in every start, or in effect in its lowest structure, is missing. Reactions weren't searched for and no barrier was calculated, so a member with no remark on a lower product may be only metastable too. Members can also differ in their cell, as each one's coverage shows, and unlike surfaces in their slab's thickness and in how fully they're ended."], "members": [{"member": "bare monoclinic ZrO₂(-111)", "note": "0.8 per nm²; O bonded to the surface's Zr at 2.25 Å, hydrogen-bonded", "r²SCAN+rVV10": -1.56, "rev-vdW-DF2": -1.39, "RPBE-D3": -1.25, "HSE06-D3": -1.57, "ωB97M-V": -1.58}, {"member": "fluorinated monoclinic ZrO₂(-111), with 18.0 F per nm²", "note": "0.8 per nm²; O bonded to the surface's Zr at 2.24 Å, hydrogen-bonded, with 1 Zr–F bond of the slab opened; counted from a metastable form of the clean slab; its class is unchecked against measurements", "r²SCAN+rVV10": -1.46, "rev-vdW-DF2": -1.28, "RPBE-D3": -1.06, "HSE06-D3": -1.51, "ωB97M-V": -1.5}, {"member": "hydroxylated monoclinic ZrO₂(-111), with 4.5 bridging OH per nm²", "note": "0.8 per nm²; O bonded to the surface's Zr at 2.24 Å, hydrogen-bonded, with 1 Zr–O bond of the slab opened; its class is unchecked against measurements", "r²SCAN+rVV10": -1.4, "rev-vdW-DF2": -1.23, "RPBE-D3": -1.16, "HSE06-D3": -1.46, "ωB97M-V": -1.37}], "agreement": {"margin": 0.05, "all methods": {"on_each_member's_sign": {"agree": 3, "disagree": 0}, "on_each_pair's_order": {"agree": 2, "disagree": 1}}, "rev-vdW-DF2 against r²SCAN+rVV10": {"on_each_member's_sign": {"agree": 3, "disagree": 0}, "on_each_pair's_order": {"agree": 2, "disagree": 0, "too_close_to_tell": 1}, "mean_difference": 0.173, "mean_absolute_difference_as_percent_of_the_mean_size": 11.8, "mean_absolute_difference_in_changes_between_members_as_percent_of_their_mean_size": 6.2}, "RPBE-D3 against r²SCAN+rVV10": {"on_each_member's_sign": {"agree": 3, "disagree": 0}, "on_each_pair's_order": {"agree": 2, "disagree": 1}, "mean_difference": 0.317, "mean_absolute_difference_as_percent_of_the_mean_size": 21.5, "mean_absolute_difference_in_changes_between_members_as_percent_of_their_mean_size": 100.0}, "HSE06-D3 against r²SCAN+rVV10": {"on_each_member's_sign": {"agree": 3, "disagree": 0}, "on_each_pair's_order": {"agree": 2, "disagree": 0, "too_close_to_tell": 1}, "mean_difference": -0.04, "mean_absolute_difference_as_percent_of_the_mean_size": 2.7, "mean_absolute_difference_in_changes_between_members_as_percent_of_their_mean_size": 31.2}, "ωB97M-V against r²SCAN+rVV10": {"on_each_member's_sign": {"agree": 3, "disagree": 0}, "on_each_pair's_order": {"agree": 3, "disagree": 0}, "mean_difference": -0.01, "mean_absolute_difference_as_percent_of_the_mean_size": 2.0, "mean_absolute_difference_in_changes_between_members_as_percent_of_their_mean_size": 43.7}}}]}